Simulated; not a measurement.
{"property": "segregation of a dopant, solute or vacancy to a planar fault", "host": "ZnO", "host_structure": "wurtzite", "fault": "prismatic stacking fault on (1 1 -2 0), with a shift of 1/2[1 -1 0 1]", "guest": "S on a site of O, neutral", "series": ["Guests on sites of O at the prismatic stacking fault on (1 1 -2 0), with a shift of 1/2[1 -1 0 1] in wurtzite ZnO"], "definition": "A segregation energy is that of the cell with the guest at a site, less that with it at the reference, 12.2 Å from the fault's middle. A negative one means that the fault binds the guest. The record is for this charge alone, which needn't be the stable one.", "method": "r²SCAN, with plane waves and PAW, in a fixed periodic cell of 240 sites, in which the faults lie 24 Å apart and the guest 10.4 Å from its images. The learned potential PET-MAD, which knows no charge, relaxed 24 starts, with the guest or its neighbours pushed off each site. r²SCAN relaxed every atom, from each ideal site and from a form off it, shaken and without symmetry. The plane waves faded out smoothly about a cutoff of 540 eV, with Gaussian smearing of 0.01 eV, and energies are taken to zero width. The k-mesh was 2×2×1, shifted off Γ. The DFT code's search for lower electronic states ran on each final structure, and included magnetic ones. HSE06 and PBEsol repeated the main sites as single points on r²SCAN's structures, at 510 and 510 eV. The structures were scaled by 0.999 for PBEsol, which brings the pure host to that functional's own volume. There is no spin–orbit coupling, and no vibration or temperature. Neighbours are listed out to 2.40 Å, or to 1.22 times the nearest one's distance if that is more.", "known_errors": "No segregation energy has been checked against a measurement. Wider or longer cells moved ten guests' energies by 0.003 eV (3%) on average, and at most by 0.019. A search with about three times the starts, and harder shakes, changed one of 32 cases drawn at random by over 0.01 eV: an interstitial H, by 0.08. None of those guests had a lone pair.", "segregation_energy_on_the_site_nearest_the_fault's_middle_eV": {"r2SCAN": -0.127, "HSE06": -0.127, "PBEsol": -0.095}, "agreement": "The methods agree on the sign. They span 0.032, or 28% of their mean size.", "sites": [{"height_ang": -0.93, "segregation_energy_eV": {"r2SCAN": -0.127, "HSE06": -0.127, "PBEsol": -0.095}, "r2SCAN": {"without_the_guest": {"neighbours_ang": "1 Zn at 1.936, 1 Zn at 1.970, 1 Zn at 1.975, 1 Zn at 2.062", "bader_charge_e": -1.29}, "neighbours_ang": "1 Zn at 2.237, 1 Zn at 2.260, 1 Zn at 2.274, 1 Zn at 2.410", "move_off_the_site_ang": 0.4, "bader_charge_e": -1.03, "gap_on_a_mesh_that_misses_the_band_edges_eV": 2.05}}, {"height_ang": -2.54, "segregation_energy_eV": {"r2SCAN": 0.053, "HSE06": 0.066, "PBEsol": 0.056}, "r2SCAN": {"without_the_guest": {"neighbours_ang": "1 Zn at 1.932, 2 Zn at 1.973, 1 Zn at 1.976", "bader_charge_e": -1.29}, "neighbours_ang": "1 Zn at 2.195, 1 Zn at 2.242, 2 Zn at 2.249", "move_off_the_site_ang": 0.03, "bader_charge_e": -0.99, "gap_on_a_mesh_that_misses_the_band_edges_eV": 2.06}}, {"height_ang": 4.15, "segregation_energy_eV": {"r2SCAN": -0.003}, "r2SCAN": {"without_the_guest": {"neighbours_ang": "2 Zn at 1.969, 2 Zn at 1.976", "bader_charge_e": -1.29}, "neighbours_ang": "2 Zn at 2.242, 2 Zn at 2.253", "move_off_the_site_ang": 0.02, "bader_charge_e": -1.0, "gap_on_a_mesh_that_misses_the_band_edges_eV": 2.07}}, {"height_ang": -5.77, "segregation_energy_eV": {"r2SCAN": -0.003}, "r2SCAN": {"without_the_guest": {"neighbours_ang": "3 Zn at 1.970, 1 Zn at 1.979", "bader_charge_e": -1.29}, "neighbours_ang": "3 Zn at 2.243, 1 Zn at 2.257", "move_off_the_site_ang": 0.02, "bader_charge_e": -1.0, "gap_on_a_mesh_that_misses_the_band_edges_eV": 2.08}}, {"height_ang": 10.62, "segregation_energy_eV": {"r2SCAN": 0.0}, "r2SCAN": {"without_the_guest": {"neighbours_ang": "3 Zn at 1.971, 1 Zn at 1.979", "bader_charge_e": -1.29}, "neighbours_ang": "3 Zn at 2.243, 1 Zn at 2.257", "move_off_the_site_ang": 0.02, "bader_charge_e": -1.0, "gap_on_a_mesh_that_misses_the_band_edges_eV": 2.09}}, {"height_ang": 12.24, "role": "the reference", "stands_at_eV": 0.0, "r2SCAN": {"without_the_guest": {"neighbours_ang": "3 Zn at 1.971, 1 Zn at 1.979", "bader_charge_e": -1.29}, "neighbours_ang": "3 Zn at 2.243, 1 Zn at 2.257", "move_off_the_site_ang": 0.02, "bader_charge_e": -1.0, "gap_on_a_mesh_that_misses_the_band_edges_eV": 2.09}}], "relaxation_volume_at_the_reference_from_the_cell's_pressure_r2SCAN_ang3": 11.9, "clean_fault_r2SCAN": {"energy_mJ_per_m2": 522, "expansion_along_the_normal_ang": 0.215, "volume_for_each_site_ang3": 11.92}, "perfect_crystal_r2SCAN": {"space_group": "P6_3mc (186)", "unstrained_cell_to_which_the_indices_refer": {"a_ang": 3.236, "b_ang": 3.236, "c_ang": 5.212, "alpha": 90.0, "beta": 90.0, "gamma": 120.0}, "bulk_modulus_at_fixed_shape_and_sites_GPa": 150, "unstrained_gap_eV": 1.26}, "structures_r2SCAN": {"about": "The atoms are those nearest the guest, in Å from it, with z along the fault's normal.", "cell_ang": [[10.423, 0.0, 0.0], [0.0, 11.208, 0.0], [-2.606, 0.0, 24.482]], "at_a_height_of_-0.93_ang": ["S 0.000 0.000 0.000", "Zn -0.782 0.673 -1.985", "Zn -0.783 -0.544 2.049", "Zn 2.241 -0.371 -0.105", "Zn -0.651 -2.319 -0.090", "O -0.023 -2.421 1.798", "O -0.034 2.489 -1.843", "Zn -3.204 -0.401 -0.112", "O 2.675 0.514 -1.770", "Zn -0.620 3.219 -0.139", "O 2.707 -0.431 1.812", "O -2.727 0.509 -1.774", "O -2.720 -0.451 1.826", "O -0.039 -0.400 -3.424", "Zn 1.937 2.346 -1.738", "Zn 1.956 -2.332 1.762", "O -0.022 0.464 3.489", "O -2.619 -2.374 -0.105", "O 2.635 -2.370 -0.103", "O -0.039 -3.204 -1.700"], "at_the_reference": ["S 0.000 0.000 0.000", "Zn -0.736 1.050 1.840", "Zn -0.736 1.051 -1.840", "Zn -0.732 -2.121 0.000", "Zn 2.257 -0.003 0.000", "Zn -3.184 -0.003 -0.001", "O 2.689 0.953 -1.660", "O 2.688 0.953 1.661", "O 2.689 -1.920 0.000", "O -2.695 0.955 1.667", "O -2.695 0.955 -1.668", "O -2.693 -1.927 0.000", "O -0.016 2.866 1.680", "O -0.016 2.866 -1.680", "O -0.015 -2.883 1.655", "O -0.015 -2.883 -1.655", "O -0.015 0.010 3.333", "O -0.015 0.010 -3.333"]}, "run_times": ["r²SCAN relaxation of the perfect crystal, in the DFT code (4 atoms): 13 s on 8 vCPUs (AMD EPYC).", "a search of a boundary's structures on the learned potential PET-MAD (60 atoms): 88 s on 16 vCPUs (AMD EPYC).", "r²SCAN relaxation of a fault, with single points of it and of the perfect crystal, in the DFT code (60 atoms): 965 s on 16 vCPUs (Intel Xeon).", "a search of a guest's sites and forms on the learned potential PET-MAD (240 atoms): 145 s on 16 vCPUs (AMD EPYC).", "r²SCAN runs of the wide cell without a guest, in the DFT code, 2 runs (240 atoms): 40 to 194 s each on 16 vCPUs (AMD EPYC).", "r²SCAN relaxation and single point of a guest at one site, in the DFT code, 12 runs (240 atoms): 476 to 2,517 s each on 16 vCPUs (AMD EPYC, Intel Xeon).", "HSE06 single points on r²SCAN's structures, in the DFT code (240 atoms): 96 s on one H100.", "PBEsol search for the perfect crystal's volume, in the DFT code (4 atoms): 4 s on 8 vCPUs (AMD EPYC).", "PBEsol single points on r²SCAN's structures, in the DFT code, 3 runs (240 atoms): 216 to 298 s each on 16 vCPUs (AMD EPYC)."]}